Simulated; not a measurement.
{"reaction": "Ta(CH3)3Cl2 + SiCl2 → Ta(SiCl3)(CH3)3Cl", "what": "Insertion in the gas: SiCl2 inserts into the Ta–Cl bond.", "about": "One reaction of two uncharged molecules in the gas. The first is a precursor for atomic layer or chemical vapour deposition, a fragment of one or the product of its earlier exchanges, and the other a co-reactant, etchant, by-product or radical that it may meet. Such reactions run where doses overlap, and are only analogues of those on a surface. The reaction was listed by rule, so the same pair may react faster in another way, and its molecules may never have been made. Each is taken as a monomer, though some, such as BH3 and many of Al's, dimerise. Formulas show which atoms are joined, and no multiple bonds.", "method": {"program": "PySCF 2.15.1, in Gaussian basis sets with density fitting. Elements beyond Kr have scalar-relativistic core potentials, and lighter ones no relativity.", "search": "The learned potential OrbMol-v2 searched each molecule's shapes, conformers and spins. It sought the path from random guesses with the bonds half made, and by drawing the free molecules together, and followed each saddle down on both sides. Isomers of one complex are taken to interconvert freely.", "structures": "The lowest few forms of each molecule and the lowest path's saddles were relaxed in ωB97X-D3(BJ), in def2-TZVP with def2-SVP on C and H. So were that path's intermediates, and the reactants' complex and the deepest one where the potential binds them by over 34 kJ/mol, in one whole spin. That functional also gave the harmonic vibrations (by finite differences), the dipoles, the Mayer bond orders and the Hirshfeld charges, whose free atoms are spherical, spin-restricted Hartree–Fock ones.", "energies": "Single points on those structures in def2-TZVPD, with no counterpoise correction. ωB97M-V is the main method, and each molecule has the spin that is lowest in it. Open shells are unrestricted, and so is a singlet saddle, pair's complex or molecule with a partly filled d shell, where ωB97X-D3(BJ) finds that lower. Those states were tested for stability only in that functional, from which the others start. The d⁰ molecules of Cr, Ru and Os were tested too, unless a doubt says otherwise, but are taken as open shells only where all four functionals prefer that by 8 kJ/mol or more, since exact exchange favours it. Other singlet molecules are restricted and untested. r²SCAN has no exact exchange, and usually puts barriers too low. Spin–orbit coupling is left out, but for the levels of free O, OH and halogen atoms, which are from separate first-order PBE0 runs in our DFT code.", "CCSD(T)": "On restricted Hartree–Fock orbitals with a frozen core, in def2-TZVPP, plus MP2's change on going to def2-QZVPP. It isn't extrapolated to a complete basis. Transition metals' outer s and p shells, and the d shells of Ga to Br and In to I, are correlated in these valence bases with no counterpoise correction, which overbinds their saddles and complexes (by up to 26 kJ/mol, or 39%, in a few tests in MP2).", "thermal_terms": "Ideal gases at 1 bar, of rigid rotors with unscaled harmonic vibrations, each in one conformer. The entropy of modes under about 100 cm⁻¹ is damped by Grimme's formula. All the methods share these terms.", "rates": "Transition-state theory from the free reactants over each saddle, with Eckart's tunnelling. That is in series with their meeting, as hard spheres 5 Å across, and with the products' parting, by detailed balance with such a meeting (or for a single product, with its falling apart at kT/h). They're forward rates, in the limit of high pressure, with any complex in a steady state. An error of 10 kJ/mol changes one eightfold at 300 °C. The shared entropies' error can be tenfold too, and isn't in the spread."}, "known_errors": ["Against measurements on small molecules, ωB97M-V missed three of our five marks. Its reaction enthalpies are off by 7 kJ/mol on average (8%) in 27 cases with no transition metal, which passed, and by 20 (24%) in 14 with one, which missed. Its 16 rates of abstraction are off threefold on average, which passed. Its 12 other rates are off twentyfold, and their changes between like cases by 106%, which missed. The worst are its only two of transition metals: Ti(NMe2)4 with NH3 is ten million times too slow, for no known reason, and Fe(CO)4 with H2, which changes spin, 20,000 times too fast. Its 20 activation energies are off by 7 kJ/mol (42%), which missed. In that order CCSD(T), which lacks that Ti case, is off by 6%, 16%, elevenfold, eightfold and 21%. Four more cases have no calculated rate. Nearly all the rates are of silanes and germanes, and none is of Mo, W, Ru, Rh or Ir, nor of an exchange between centres, a silylation, an addition to an oxo or a transfer of O.", "In 47 random cases with a rate, most of them small, a separate search from other random starts gave one over ten times higher in 1 (2%), by 300,000 times, and over ten times lower in 2.", "DFT refines only the potential's lowest saddle for a stage, unless that fails. "], "molecules": {"Ta(CH3)3Cl2": {"spin": "singlet", "reacting_bonds": ["Ta–Cl 2.33 Å, order 1.11"], "charges_e": ["Ta +0.68"], "dipole_D": 0.05, "symmetry_number": 6}, "SiCl2": {"spin": "singlet", "dipole_D": 0.89, "symmetry_number": 2}, "Ta(SiCl3)(CH3)3Cl": {"spin": "singlet", "reacting_bonds": ["Ta–Si 2.67 Å, order 0.83", "Si–Cl 2.07 Å, order 1.13"], "charges_e": ["Ta +0.65", "Si +0.18"], "dipole_D": 3.38, "symmetry_number": 3}}, "the_parted_bond_in_the_product": "Ta–Cl 3.98 Å, order 0.03", "reaction_enthalpy_at_298_K_kJ_mol": {"ωB97M-V": -77.5, "PW6B95-D3(BJ)": -80.9, "PBE0-D3(BJ)": -96.7, "r²SCAN-D4": -86.1, "CCSD(T)": -76.3, "range": "20.4 kJ/mol, 24% of their mean size", "signs": "agree"}, "of_which_zero_point_kJ_mol": 4.3, "reaction_entropy_at_298_K_J_mol_K": -180.8, "ωB97M-V_reaction_free_energy_at_1_bar_kJ_mol": {"100 °C": -9.9, "200 °C": 8.2, "300 °C": 26.0, "400 °C": 43.6}, "paths": [{"whole_spin": "singlet", "tries": 64, "path": "The lowest found. A lower one may exist.", "stages": [{"no_barrier": "On the potential the free reactants can fall together into the product with no barrier. ωB97X-D3(BJ) single points at 19 places on that approach, from +26 to -110 kJ/mol over those molecules in their lowest spins, show none over 4 kJ/mol, though one between two of them wouldn't show, and that functional and basis tend to bind more than ωB97M-V does."}], "lowest_complexes_found": [{"what": "the reactants' complex", "enthalpy_over_the_free_reactants_at_298_K_kJ_mol": {"ωB97M-V": -15.3, "PW6B95-D3(BJ)": -20.6, "PBE0-D3(BJ)": -19.3, "r²SCAN-D4": -13.7, "range": "6.9 kJ/mol, 40% of their mean size", "signs": "agree"}, "entropy_at_298_K_J_mol_K": -171.0, "parting": ["Ta–Cl 2.47 Å, order 0.69"], "forming": ["Ta–Si 3.68 Å, order 0.02", "Si–Cl 2.44 Å, order 0.52"], "other_bonds_between_the_two": ["Ta–Cl 2.87 Å, order 0.29"], "charge_on_the_first_reactants_atoms_e": 0.08}]}], "rates": {"no_saddle": "The methods enter only by the reaction's free energy, so their agreement says nothing of the rate's error.", "°C": [100, 200, 300, 400], "log10_rate_constant_cm3_per_molecule_and_s": {"ωB97M-V": [-9.6, -9.5, -9.5, -9.7], "PW6B95-D3(BJ)": [-9.6, -9.5, -9.5, -9.6], "PBE0-D3(BJ)": [-9.6, -9.5, -9.5, -9.5], "r²SCAN-D4": [-9.6, -9.5, -9.5, -9.5], "CCSD(T)": [-9.6, -9.5, -9.5, -9.7], "range": [0.0, 0.0, 0.0, 0.2]}, "ωB97M-V_log10_chance_per_collision": [0.0, 0.0, 0.0, -0.2], "ωB97M-V_limited_at_300_°C_by": "the reactants' meeting, so this is only a ceiling, and the need to line up can make the real rate far lower"}, "doubts": ["A single product has to lose its energy in collisions, so at a reactor's low pressure the rate can be far lower, or the product may fall apart in another way."], "run_times": ["search over shapes, conformers and spins, with the learned potential OrbMol-v2, 3 runs (3 to 18 atoms): 10 to 66 s each on 4 vCPUs (AMD EPYC).", "ωB97X-D3(BJ) relaxations and vibrations, and single points in four functionals, in PySCF (15 atoms): 556 s on 8 vCPUs (AMD EPYC).", "ωB97X-D3(BJ) relaxations and vibrations, and single points in four functionals, in PySCF (3 atoms): 74 s on 4 vCPUs (AMD EPYC).", "ωB97X-D3(BJ) relaxations and vibrations, and single points in four functionals, in PySCF (18 atoms): 1,301 s on 16 vCPUs (AMD EPYC).", "search for a reaction's path, with the learned potential OrbMol-v2 (18 atoms): 436 s on 16 vCPUs (AMD EPYC).", "ωB97X-D3(BJ) single points along a path, in PySCF (18 atoms): 207 s on 16 vCPUs (AMD EPYC).", "ωB97X-D3(BJ) relaxation of a complex, its vibrations, and single points in four functionals, in PySCF (18 atoms): 2,047 s on 16 vCPUs (AMD EPYC).", "CCSD(T) in a triple-zeta basis, and MP2 in that and a quadruple-zeta one, in PySCF (15 atoms): 2,307 s on 16 vCPUs (AMD EPYC).", "CCSD(T) in a triple-zeta basis, and MP2 in that and a quadruple-zeta one, in PySCF (3 atoms): 32 s on 4 vCPUs (AMD EPYC).", "CCSD(T) in a triple-zeta basis, and MP2 in that and a quadruple-zeta one, in PySCF (18 atoms): 8,357 s on 32 vCPUs (AMD EPYC)."]}